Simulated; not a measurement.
{"reaction": "Hf(MeCp)2(CH3)2 + HOSiH2OSiH2OH → Hf(OSiH2OSiH2OH)(MeCp)2(CH3) + CH4", "site": "HOSiH2OSiH2OH stands for a pair of neighbouring silanols. The surface is silica.", "what": "Exchange. It was sought as a relay, in which the first OH binds to the molecule's centre and gives its H to the second OH, which gives its own to the ligand.", "abbreviations": {"MeCp": "methylcyclopentadienyl, C6H7"}, "about": "In area-selective deposition, unwanted growth often starts at a few sites or flaws of the surface that should stay bare. This is one first reaction at such a site, of a precursor, a fragment of one, an inhibitor, a co-reactant or a by-product. The second reactant is a small molecule that stands for one site of a surface, and its other groups only cap the bonds that would go on into the solid. It's free in the gas, so it lacks the solid's stiffness, crowding and neighbouring sites, and a cap that bends round and binds can set a value or a trend. Each molecule is taken as a monomer, though some dimerise, as many of Al's do. The entropies and rates are those of two free molecules, so they don't give a chance of sticking to a surface. The reaction was listed by rule, so the same pair may react faster in another way, and its molecules may never have been made. A complex may be held by a cap, and needn't be the lowest. Formulas show which atoms were joined at the start, and no multiple bonds.", "method": {"program": "PySCF 2.15.1, in Gaussian basis sets with density fitting. Elements beyond Kr have scalar-relativistic core potentials, and lighter ones no relativity.", "search": "The learned potential OrbMol-v2 searched each molecule's shapes, conformers and spins. It sought the path from random guesses with the bonds half made, and by drawing the free molecules together, and followed each saddle down on both sides. Isomers of one complex are taken to interconvert freely.", "structures": "The lowest few forms of each molecule and the lowest path's saddles were relaxed in ωB97X-D3(BJ), in def2-TZVP with def2-SVP on C and H. So were that path's intermediates, and the reactants' complex and the deepest one where the potential binds them by over 34 kJ/mol, in one whole spin. That functional also gave the harmonic vibrations (by finite differences), the dipoles, the Mayer bond orders and the Hirshfeld charges, whose free atoms are spherical, spin-restricted Hartree–Fock ones.", "energies": "Single points on those structures in def2-TZVPD, with no counterpoise correction. ωB97M-V is the main method, and each molecule has the spin that is lowest in it. Open shells are unrestricted, and so is a singlet saddle, pair's complex or molecule with a partly filled d shell, where ωB97X-D3(BJ) finds that lower. Those states were tested for stability only in that functional, from which the others start. The d⁰ molecules of Cr, Ru and Os were tested too, unless a doubt says otherwise, but are taken as open shells only where all four functionals prefer that by 8 kJ/mol or more, since exact exchange favours it. Other singlet molecules are restricted and untested. r²SCAN has no exact exchange, and usually puts barriers too low. Spin–orbit coupling is left out, but for the levels of free O, OH and halogen atoms, which are from separate first-order PBE0 runs in our DFT code.", "thermal_terms": "Ideal gases at 1 bar, of rigid rotors with unscaled harmonic vibrations, each in one conformer. The entropy of modes under about 100 cm⁻¹ is damped by Grimme's formula. All the methods share these terms."}, "known_errors": ["Against measurements on small molecules, ωB97M-V missed three of our five marks. Its reaction enthalpies are off by 7 kJ/mol on average (8%) in 27 cases with no transition metal, which passed, and by 20 (24%) in 14 with one, which missed. Its 16 rates of abstraction are off threefold on average, which passed. Its 12 other rates are off twentyfold, and their changes between like cases by 106%, which missed. The worst are its only two of transition metals: Ti(NMe2)4 with NH3 is ten million times too slow, for no known reason, and Fe(CO)4 with H2, which changes spin, 20,000 times too fast. Its 20 activation energies are off by 7 kJ/mol (42%), which missed. In that order CCSD(T), which lacks that Ti case, is off by 6%, 16%, elevenfold, eightfold and 21%. Four more cases have no calculated rate. Nearly all the rates are of silanes and germanes, and none is of Mo, W, Ru, Rh or Ir, nor of an exchange between centres, a silylation, an addition to an oxo or a transfer of O.", "In 47 random cases with a rate, most of them small, a separate search from other random starts gave one over ten times higher in 1 (2%), by 300,000 times, and over ten times lower in 2.", "DFT refines only the potential's lowest saddle for a stage, unless that fails. ", "No site's model was checked against a measurement on a surface. So a small difference between two sites may be chance."], "molecules": {"Hf(MeCp)2(CH3)2": {"spin": "singlet", "reacting_bonds": ["Hf–C 2.26 Å, order 1.08"], "charges_e": ["Hf +0.53"], "dipole_D": 1.94, "symmetry_number": 2}, "HOSiH2OSiH2OH": {"spin": "singlet", "reacting_bonds": ["H–O 0.97 Å, order 0.93", "H–O 0.96 Å, order 0.94"], "dipole_D": 2.44, "symmetry_number": 1}, "Hf(OSiH2OSiH2OH)(MeCp)2(CH3)": {"spin": "singlet", "reacting_bonds": ["Hf–O 1.98 Å, order 0.92", "H–O 0.97 Å, order 0.89"], "charges_e": ["Hf +0.58"], "dipole_D": 3.77, "symmetry_number": 1}, "CH4": {"spin": "singlet", "reacting_bonds": ["H–C 1.10 Å, order 1.00"], "dipole_D": 0.0, "symmetry_number": 12}}, "run_times": ["search over shapes, conformers and spins, with the learned potential OrbMol-v2, 2 runs (35 to 41 atoms): 293 to 327 s each on 16 vCPUs (AMD EPYC, Intel Xeon).", "ωB97X-D3(BJ) relaxations and vibrations, and single points in four functionals, in PySCF (35 atoms): 4,568 s on 16 vCPUs (AMD EPYC).", "search over shapes, conformers and spins, with the learned potential OrbMol-v2, 2 runs (5 to 11 atoms): 9 to 36 s each on 4 vCPUs (Intel Xeon).", "ωB97X-D3(BJ) relaxations and vibrations, and single points in four functionals, in PySCF (11 atoms): 267 s on 8 vCPUs (AMD EPYC).", "ωB97X-D3(BJ) relaxations and vibrations, and single points in four functionals, in PySCF (41 atoms): 10,522 s on 32 vCPUs (AMD EPYC).", "ωB97X-D3(BJ) relaxations and vibrations, and single points in four functionals, in PySCF (5 atoms): 15 s on 4 vCPUs (AMD EPYC).", "search for a reaction's path, with the learned potential OrbMol-v2 (46 atoms): 7,812 s on 16 vCPUs (AMD EPYC).", "ωB97X-D3(BJ) saddle search and vibrations, and single points in four functionals, in PySCF, 2 runs (46 atoms): 10,461 to 11,847 s each on 32 vCPUs (AMD EPYC).", "ωB97X-D3(BJ) relaxation of a complex, its vibrations, and single points in four functionals, in PySCF, 2 runs (46 atoms): 11,252 to 15,493 s each on 32 vCPUs (AMD EPYC).", "search for a reaction's path, with the learned potential OrbMol-v2 (46 atoms): 3,968 s on 32 vCPUs (AMD EPYC)."]}